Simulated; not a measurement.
{"formula": "Cs2TiTeSe2", "space_group": "Cmcm", "property": "orbital make-up of the electronic states", "method": {"name": "r²SCAN+rVV10, with Löwdin's projections of the states", "program": "our DFT code", "known_error": "In our tests on 61 crystals, our DFT code and VASP agreed within 0.05 eV on a centre and 1 point on a share nine times in ten, but another choice of orbitals often changes a share by 10 to 60% of itself, and typically moves a centre by 0.1 eV, or by 0.3 for an early metal's d and 0.7 for a metal's p."}, "notes": ["Our DFT code projects the states on free atoms' orbitals, made orthogonal by Löwdin's method, and our own script averages over energy, so counts and shares are approximate.", "A shell's centre is the mean energy of the middle 80% of its filled states, over all its element's atoms, and its marks are the means around their 10% and 90% points. Its count includes its share of the bonds, so a formally empty shell has one too.", "Energies are from the valence-band top, and states are counted down to −17 eV. A shell may have gaps between its marks, so its centre is a mean and needn't be a level. Weight in a distant band can pull a mark far out, and the centre too.", "The shares of the highest filled and the lowest empty state are means over any states that are degenerate with them. Those within 0.3 eV can differ, since a flatter band nearby can outweigh that state.", "The rest of the states lies in shells that aren't named, such as most elements' outer s, or in no orbital, as between the atoms. Most metals' empty p shells aren't projected on, so their neighbours' counts and shares take in part of that weight.", "The empty d shell of Cs isn't projected on, so the other atoms' shares take in part of that weight.", "These states are calculated without spin–orbit coupling, which would split Cs 5p, Se 4p and Te 5p.", "The remaining notes are on the crystal's structure and ground state.", "Without spin–orbit coupling, a narrow gap in r²SCAN+rVV10 of a compound of Sb, Te, Hg or Tl can be too wide as well as too narrow."], "values": {"filled_shells": {"Cs 5p": {"electrons_per_atom": 6.0, "centre_eV": -8.29, "lower_mark_eV": -8.6, "upper_mark_eV": -8.1}, "Ti 3d": {"electrons_per_atom": 2.7, "centre_eV": -1.95, "lower_mark_eV": null, "upper_mark_eV": -0.8}, "Te 5s": {"electrons_per_atom": 1.8, "centre_eV": -9.81, "lower_mark_eV": -9.9, "upper_mark_eV": -8.9}, "Te 5p": {"electrons_per_atom": 4.9, "centre_eV": -1.1, "lower_mark_eV": -2.0, "upper_mark_eV": -0.4}, "Se 4p": {"electrons_per_atom": 4.8, "centre_eV": -2.02, "lower_mark_eV": -3.4, "upper_mark_eV": -0.5}}, "shares_within_0.3_eV_of_the_valence_band_top_percent": {"Se 4p": 63, "Te 5p": 27, "Ti 3d": 7, "the rest": 3}, "shares_within_0.3_eV_of_the_conduction_band_bottom_percent": {"Ti 3d": 84, "Se 4p": 8, "Te 5p": 2, "the rest": 7}, "shares_of_the_highest_filled_state_percent": {"Se 4p": 55, "Te 5p": 36, "Ti 3d": 7, "the rest": 2}, "shares_of_the_lowest_empty_state_percent": {"Ti 3d": 85, "Se 4p": 5, "Te 5p": 1, "the rest": 9}}, "structure": {"cell": {"a": 12.698, "b": 9.896, "c": 6.872}, "sites": [["Cs", "8g", 0.1602, 0.1774, 0.25], ["Ti", "4c", 0, 0.5709, 0.25], ["Te", "4c", 0, 0.8336, 0.25], ["Se", "8e", 0.3661, 0, 0]], "relaxed_in": "r²SCAN+rVV10", "starting_structure": "a guess, made by putting other elements into another crystal's structure, and relaxing or resizing it with learned potentials"}, "ground_state": {"method": "r²SCAN+rVV10", "program": "our DFT code", "energy_above_hull_meV_per_atom": 0, "magnetic_order": "none"}, "notes_on_the_results": {"notes": ["Part of Ti 3d lies far down, among the s bands, which pull its lower mark down to −5.4 eV, so that isn't given as a value.", "The highest energy at which Cs 5p holds most of the states is −8.00 eV, and the next band begins 3.90 eV above that."]}, "run_times": {"this_property": ["Our DFT code, r²SCAN+rVV10 single point with density of states (12 atoms, 4×4×4 k-mesh, 392-point k-mesh for the density of states): 65 s on 16 vCPUs (Intel Xeon)."]}}